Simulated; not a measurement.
{"material": "amorphous Si₃₆Mg₃₄Y₂₂Ti₈ oxynitride with 31% N", "family": "silicate, aluminate and oxynitride glasses", "design": {"Al": 0, "Mg": 34, "Sr": 0, "La": 0, "Y": 22, "Sc": 0, "Ta": 0, "Ti": 8, "nitrogen": 31}, "nominal_atomic_percent": {"Si": 15.37, "Mg": 14.52, "Y": 9.39, "Ti": 3.42, "O": 39.54, "N": 17.76}, "method": "One small cell of this glass, which a learned potential quenched from the melt. r²SCAN in the DFT code relaxed the atoms without spin, in a cell whose volume the potential had set, and HSE06 was run on the result. A gap lies between a cell's highest filled and lowest empty levels at Γ, so tail and defect states count. The formation energy is from the elements' crystals and O₂ and N₂ molecules, with no correction. The quench is many orders of magnitude faster than any real melt's, and the glass has no hydrogen or pores, so a deposited film may be denser or lighter. This composition may crystallise, unmix or lose nitrogen when it is really melted.", "check_against_measurements": "None of these values has been checked against measurements.", "atoms_in_the_cell": {"Mg": 12, "N": 15, "O": 32, "Si": 13, "Ti": 3, "Y": 7}, "shows_crystalline_order": false, "formation_energy_ev_per_atom": -2.508, "r2scan_gap_ev": 2.127, "hse06_gap_ev": 3.153, "relaxation": {"converged": true, "steps": 7, "energy_change_ev": -0.149, "largest_force_left_ev_per_angstrom": 0.045}, "structure_from_the_learned_potential": {"cubic_cell_side_angstrom": 10.057, "positions_angstrom": {"Mg": [[2.484, 1.405, 9.436], [0.303, 10.038, 7.154], [7.6, 5.12, 7.448], [6.257, 8.412, 3.291], [3.167, 2.286, 6.751], [4.015, 3.422, 1.952], [0.504, 7.386, 5.468], [0.856, 4.392, 4.233], [7.657, 8.355, 6.055], [5.247, 6.592, 5.456], [6.053, 3.773, 4.02], [7.318, 8.737, 0.66]], "N": [[0.776, 8.382, 8.725], [0.17, 5.894, 9.702], [8.376, 3.834, 0.511], [4.425, 0.705, 5.92], [1.954, 4.824, 2.464], [3.975, 7.083, 8.863], [5.616, 8.106, 6.85], [3.512, 4.292, 7.75], [3.391, 5.551, 5.185], [2.466, 2.172, 1.657], [9.259, 8.552, 1.101], [9.365, 3.678, 8.01], [1.507, 3.704, 6.008], [7.685, 4.653, 2.997], [1.616, 6.337, 7.327]], "O": [[1.055, 0.412, 3.395], [9.589, 5.799, 4.534], [5.972, 8.861, 9.247], [7.45, 7.27, 4.276], [6.906, 5.206, 5.519], [1.454, 1.713, 7.761], [6.104, 7.364, 1.478], [6.241, 9.868, 1.999], [1.731, 7.435, 3.828], [1.23, 0.221, 0.565], [7.953, 1.869, 2.437], [4.803, 5.032, 2.809], [4.537, 4.147, 0.124], [6.284, 3.669, 8.154], [1.015, 3.531, 0.131], [6.732, 2.364, 5.119], [4.497, 7.707, 3.887], [2.065, 8.98, 6.357], [6.89, 9.847, 4.728], [9.456, 9.067, 5.636], [3.227, 9.762, 2.236], [6.485, 1.617, 0.238], [3.415, 9.676, 8.791], [6.626, 6.247, 8.865], [6.673, 0.702, 7.187], [9.192, 0.329, 8.952], [9.602, 1.734, 6.131], [8.923, 6.802, 7.279], [10.052, 3.159, 2.693], [4.245, 1.956, 8.539], [5.464, 2.389, 2.607], [2.722, 7.054, 1.251]], "Si": [[0.424, 2.825, 6.992], [6.121, 0.982, 5.587], [5.597, 7.415, 8.412], [1.37, 3.425, 1.751], [6.442, 1.398, 1.813], [8.487, 3.435, 2.141], [4.741, 3.533, 8.614], [1.916, 0.64, 2.038], [2.532, 5.01, 6.561], [9.686, 4.291, 9.583], [0.175, 6.793, 8.254], [10.032, 9.371, 9.933], [7.963, 5.722, 4.316]], "Ti": [[2.54, 8.138, 7.938], [3.309, 6.107, 3.428], [4.989, 9.93, 7.643]], "Y": [[7.752, 2.018, 8.665], [9.036, 0.709, 4.323], [4.276, 8.509, 0.777], [6.374, 5.334, 0.978], [0.646, 7.036, 1.901], [2.657, 5.481, 9.671], [3.024, 9.273, 4.429]]}}, "structure_relaxed_by_dft": {"cubic_cell_side_angstrom": 10.057, "positions_angstrom": {"Mg": [[2.488, 1.409, 9.438], [0.308, 10.048, 7.159], [7.588, 5.12, 7.445], [6.27, 8.403, 3.277], [3.16, 2.284, 6.773], [4.025, 3.447, 1.954], [0.501, 7.409, 5.489], [0.879, 4.416, 4.236], [7.631, 8.358, 6.04], [5.235, 6.592, 5.432], [6.059, 3.775, 4.0], [7.318, 8.752, 0.631]], "N": [[0.79, 8.358, 8.749], [0.154, 5.878, 9.727], [8.376, 3.805, 0.499], [4.443, 0.696, 5.915], [2.004, 4.801, 2.485], [3.956, 7.119, 8.892], [5.555, 8.094, 6.826], [3.531, 4.273, 7.723], [3.368, 5.566, 5.187], [2.49, 2.173, 1.686], [9.259, 8.565, 1.12], [9.381, 3.673, 8.01], [1.509, 3.7, 5.998], [7.696, 4.665, 2.978], [1.613, 6.302, 7.362]], "O": [[1.059, 0.417, 3.39], [9.59, 5.809, 4.523], [5.946, 8.866, 9.235], [7.472, 7.28, 4.251], [6.903, 5.226, 5.501], [1.454, 1.724, 7.761], [6.12, 7.363, 1.461], [6.267, 9.864, 2.008], [1.719, 7.439, 3.851], [1.254, 0.222, 0.568], [7.952, 1.873, 2.458], [4.845, 5.046, 2.81], [4.528, 4.163, 0.117], [6.294, 3.67, 8.161], [1.013, 3.51, 0.145], [6.702, 2.388, 5.139], [4.508, 7.694, 3.845], [2.021, 8.939, 6.33], [6.9, 9.864, 4.738], [9.43, 9.076, 5.649], [3.244, 9.766, 2.253], [6.483, 1.608, 0.249], [3.371, 9.695, 8.713], [6.604, 6.261, 8.838], [6.671, 0.706, 7.186], [9.219, 0.32, 8.952], [9.613, 1.739, 6.107], [8.934, 6.804, 7.273], [0.0, 3.178, 2.697], [4.262, 1.957, 8.56], [5.451, 2.38, 2.617], [2.682, 7.057, 1.282]], "Si": [[0.424, 2.824, 6.988], [6.132, 0.991, 5.597], [5.568, 7.435, 8.408], [1.387, 3.423, 1.762], [6.443, 1.398, 1.823], [8.495, 3.433, 2.133], [4.752, 3.534, 8.621], [1.939, 0.637, 2.045], [2.523, 5.002, 6.573], [9.691, 4.267, 9.585], [0.167, 6.773, 8.276], [10.043, 9.369, 9.956], [7.966, 5.733, 4.302]], "Ti": [[2.522, 8.126, 7.921], [3.325, 6.092, 3.426], [4.965, 9.971, 7.625]], "Y": [[7.752, 2.028, 8.684], [9.055, 0.688, 4.303], [4.261, 8.474, 0.791], [6.387, 5.341, 0.958], [0.611, 7.004, 1.941], [2.642, 5.51, 9.655], [3.032, 9.214, 4.422]]}}, "run_times": ["a learned potential's quench at 7 K/ps in LAMMPS, 4 melts to a run, 4 runs (398 to 401 atoms): 2,992 to 3,044 s each on 4 vCPUs (Intel Xeon).", "a learned potential's quench of 6 small cells in LAMMPS (80 atoms): 176 s on 4 vCPUs (Intel Xeon).", "r²SCAN relaxation, 6 runs (79 to 82 atoms): 38 to 377 s each on 16 vCPUs (AMD EPYC, Intel Xeon).", "r²SCAN single point, 6 runs (79 to 82 atoms): 7 to 18 s each on 16 vCPUs (AMD EPYC, Intel Xeon).", "HSE06 single point, 6 runs (79 to 82 atoms): 15 to 32 s each on 16 vCPUs (AMD EPYC, Intel Xeon)."]}